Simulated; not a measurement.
{"reaction": "InCl2I + HI → InClI2 + HCl", "what": "Protolysis in the gas: the I of HI takes the place of Cl on In, and that leaves with its H.", "about": "One reaction of two uncharged molecules in the gas. The first is a precursor for atomic layer or chemical vapour deposition, a fragment of one or the product of its earlier exchanges, and the other a co-reactant, etchant, by-product or radical that it may meet. Such reactions run where doses overlap, and are only analogues of those on a surface. The reaction was listed by rule, so the same pair may react faster in another way, and its molecules may never have been made. Each is taken as a monomer, though some, such as BH3 and many of Al's, dimerise. Formulas show which atoms are joined, and no multiple bonds.", "method": {"program": "PySCF 2.15.1, in Gaussian basis sets with density fitting. Elements beyond Kr have scalar-relativistic core potentials, and lighter ones no relativity.", "search": "The learned potential OrbMol-v2 searched each molecule's shapes, conformers and spins. It sought the path from random guesses with the bonds half made, and by drawing the free molecules together, and followed each saddle down on both sides. Isomers of one complex are taken to interconvert freely.", "structures": "The lowest few forms of each molecule and the lowest path's saddles were relaxed in ωB97X-D3(BJ), in def2-TZVP with def2-SVP on C and H. So were that path's intermediates, and the reactants' complex and the deepest one where the potential binds them by over 34 kJ/mol, in one whole spin. That functional also gave the harmonic vibrations (by finite differences), the dipoles, the Mayer bond orders and the Hirshfeld charges, whose free atoms are spherical, spin-restricted Hartree–Fock ones.", "energies": "Single points on those structures in def2-TZVPD, with no counterpoise correction. ωB97M-V is the main method, and each molecule has the spin that is lowest in it. Open shells are unrestricted, and so is a singlet saddle, pair's complex or molecule with a partly filled d shell, where ωB97X-D3(BJ) finds that lower. Those states were tested for stability only in that functional, from which the others start. The d⁰ molecules of Cr, Ru and Os were tested too, unless a doubt says otherwise, but are taken as open shells only where all four functionals prefer that by 8 kJ/mol or more, since exact exchange favours it. Other singlet molecules are restricted and untested. r²SCAN has no exact exchange, and usually puts barriers too low. Spin–orbit coupling is left out, but for the levels of free O, OH and halogen atoms, which are from separate first-order PBE0 runs in our DFT code.", "CCSD(T)": "On restricted Hartree–Fock orbitals with a frozen core, in def2-TZVPP, plus MP2's change on going to def2-QZVPP. It isn't extrapolated to a complete basis. Transition metals' outer s and p shells, and the d shells of Ga to Br and In to I, are correlated in these valence bases with no counterpoise correction, which overbinds their saddles and complexes (by up to 26 kJ/mol, or 39%, in a few tests in MP2).", "thermal_terms": "Ideal gases at 1 bar, of rigid rotors with unscaled harmonic vibrations, each in one conformer. The entropy of modes under about 100 cm⁻¹ is damped by Grimme's formula. All the methods share these terms.", "rates": "Transition-state theory from the free reactants over each saddle, with Eckart's tunnelling. That is in series with their meeting, as hard spheres 5 Å across, and with the products' parting, by detailed balance with such a meeting (or for a single product, with its falling apart at kT/h). They're forward rates, in the limit of high pressure, with any complex in a steady state. An error of 10 kJ/mol changes one eightfold at 300 °C. The shared entropies' error can be tenfold too, and isn't in the spread."}, "known_errors": ["Against measurements on small molecules, ωB97M-V missed three of our five marks. Its reaction enthalpies are off by 7 kJ/mol on average (8%) in 27 cases with no transition metal, which passed, and by 20 (24%) in 14 with one, which missed. Its 16 rates of abstraction are off threefold on average, which passed. Its 12 other rates are off twentyfold, and their changes between like cases by 106%, which missed. The worst are its only two of transition metals: Ti(NMe2)4 with NH3 is ten million times too slow, for no known reason, and Fe(CO)4 with H2, which changes spin, 20,000 times too fast. Its 20 activation energies are off by 7 kJ/mol (42%), which missed. In that order CCSD(T), which lacks that Ti case, is off by 6%, 16%, elevenfold, eightfold and 21%. Four more cases have no calculated rate. Nearly all the rates are of silanes and germanes, and none is of Mo, W, Ru, Rh or Ir, nor of an exchange between centres, a silylation, an addition to an oxo or a transfer of O.", "In 47 random cases with a rate, most of them small, a separate search from other random starts gave one over ten times higher in 1 (2%), by 300,000 times, and over ten times lower in 2.", "DFT refines only the potential's lowest saddle for a stage, unless that fails. "], "molecules": {"InCl2I": {"spin": "singlet", "reacting_bonds": ["In–Cl 2.29 Å, order 1.04"], "charges_e": ["In +0.58"], "dipole_D": 1.42, "symmetry_number": 2}, "HI": {"spin": "singlet", "reacting_bonds": ["H–I 1.61 Å, order 0.99"], "dipole_D": 0.51, "symmetry_number": 1}, "InClI2": {"spin": "singlet", "reacting_bonds": ["In–I 2.59 Å, order 1.12"], "charges_e": ["In +0.50"], "dipole_D": 1.22, "symmetry_number": 2}, "HCl": {"spin": "singlet", "reacting_bonds": ["H–Cl 1.28 Å, order 0.99"], "dipole_D": 1.26, "symmetry_number": 1}}, "reaction_enthalpy_at_298_K_kJ_mol": {"ωB97M-V": -27.8, "PW6B95-D3(BJ)": -31.3, "PBE0-D3(BJ)": -32.4, "r²SCAN-D4": -28.6, "CCSD(T)": -32.2, "range": "4.6 kJ/mol, 15% of their mean size", "signs": "agree"}, "of_which_zero_point_kJ_mol": 2.3, "reaction_entropy_at_298_K_J_mol_K": -4.2, "ωB97M-V_reaction_free_energy_at_1_bar_kJ_mol": {"100 °C": -26.1, "200 °C": -25.5, "300 °C": -24.8, "400 °C": -24.2}, "paths": [{"whole_spin": "singlet", "tries": 192, "path": "The lowest found. A lower one may exist.", "stages": [{"saddle_between": "the reactants' complex and the products' complex, by descents in DFT", "imaginary_mode_cm-1": "512i", "enthalpy_over_the_free_reactants_at_298_K_kJ_mol": {"ωB97M-V": -9.9, "PW6B95-D3(BJ)": -17.4, "PBE0-D3(BJ)": -28.5, "r²SCAN-D4": -31.9, "CCSD(T)": -18.4, "range": "22.0 kJ/mol, 104% of their mean size", "signs": "agree"}, "of_which_zero_point_kJ_mol": -1.8, "entropy_at_298_K_J_mol_K": -143.8, "parting": ["In–Cl 2.45 Å, order 0.67", "H–I 1.78 Å, order 0.63"], "forming": ["In–I 2.82 Å, order 0.58", "H–Cl 1.74 Å, order 0.30"], "charge_on_the_first_reactants_atoms_e": -0.12, "structure_Å": "In 0.00 0.00 0.00; Cl -0.56 -0.06 -2.23; Cl 1.53 1.87 0.42; I 0.48 -2.09 1.45; I -1.73 1.80 1.29; H -0.04 2.29 1.04"}], "lowest_complexes_found": [{"what": "the products' complex", "enthalpy_over_the_free_reactants_at_298_K_kJ_mol": {"ωB97M-V": -55.9, "PW6B95-D3(BJ)": -55.1, "PBE0-D3(BJ)": -59.6, "r²SCAN-D4": -56.7, "range": "4.5 kJ/mol, 8% of their mean size", "signs": "agree"}, "entropy_at_298_K_J_mol_K": -127.0, "parting": ["In–Cl 2.80 Å, order 0.29", "H–I 4.56 Å, order 0.00"], "forming": ["In–I 2.60 Å, order 1.10", "H–Cl 1.29 Å, order 0.93"], "charge_on_the_first_reactants_atoms_e": 0.0}, {"what": "the reactants' complex", "enthalpy_over_the_free_reactants_at_298_K_kJ_mol": {"ωB97M-V": -29.1, "PW6B95-D3(BJ)": -27.5, "PBE0-D3(BJ)": -31.1, "r²SCAN-D4": -29.3, "range": "3.6 kJ/mol, 12% of their mean size", "signs": "agree"}, "entropy_at_298_K_J_mol_K": -116.3, "parting": ["In–Cl 2.32 Å, order 0.97", "H–I 1.61 Å, order 0.96"], "forming": ["In–I 2.96 Å, order 0.37", "H–Cl 3.10 Å, order 0.00"], "charge_on_the_first_reactants_atoms_e": -0.27}]}], "rates": {"°C": [100, 200, 300, 400], "log10_rate_constant_cm3_per_molecule_and_s": {"ωB97M-V": [-12.6, -12.7, -12.8, -12.8], "PW6B95-D3(BJ)": [-11.6, -11.9, -12.1, -12.2], "PBE0-D3(BJ)": [-10.1, -10.7, -11.1, -11.4], "r²SCAN-D4": [-9.9, -10.4, -10.8, -11.1], "CCSD(T)": [-11.4, -11.8, -12.0, -12.2], "range": [2.7, 2.3, 2.0, 1.7]}, "ωB97M-V_log10_chance_per_collision": [-3.0, -3.2, -3.3, -3.3], "ωB97M-V_limited_at_300_°C_by": "a saddle", "ωB97M-V_tunnelling_factor_at_the_highest_saddle": [1.0, 1.0, 1.0, 1.0]}, "doubts": ["Some of these results are doubtful; see the notes after them."], "notes_on_the_results": {"doubts": ["Its highest saddle lies below the free reactants in electronic energy, where transition-state theory overstates the rate. No barrier was sought on the way into the complex before it."]}, "run_times": ["search over shapes, conformers and spins, with the learned potential OrbMol-v2, 4 runs (2 to 4 atoms): 7 to 14 s each on 4 vCPUs (AMD EPYC, Intel Xeon).", "ωB97X-D3(BJ) relaxations and vibrations, and single points in four functionals, in PySCF, 2 runs (4 atoms): 76 to 94 s each on 8 vCPUs (AMD EPYC).", "ωB97X-D3(BJ) relaxations and vibrations, and single points in four functionals, in PySCF, 2 runs (2 atoms): 8 to 11 s each on 4 vCPUs (AMD EPYC).", "search for a reaction's path, with the learned potential OrbMol-v2, 2 runs (6 atoms): 101 to 198 s each on 16 vCPUs (AMD EPYC).", "ωB97X-D3(BJ) saddle search and vibrations, and single points in four functionals, in PySCF (6 atoms): 1,323 s on 8 vCPUs (AMD EPYC).", "ωB97X-D3(BJ) relaxation of a complex, its vibrations, and single points in four functionals, in PySCF, 2 runs (6 atoms): 393 to 399 s each on 8 vCPUs (AMD EPYC).", "CCSD(T) in a triple-zeta basis, and MP2 in that and a quadruple-zeta one, in PySCF (6 atoms): 878 s on 16 vCPUs (Intel Xeon).", "CCSD(T) in a triple-zeta basis, and MP2 in that and a quadruple-zeta one, in PySCF, 2 runs (4 atoms): 119 to 358 s each on 8 vCPUs (AMD EPYC, Intel Xeon).", "CCSD(T) in a triple-zeta basis, and MP2 in that and a quadruple-zeta one, in PySCF, 2 runs (2 atoms): 4 to 5 s each on 4 vCPUs (AMD EPYC)."]}